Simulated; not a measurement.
{"material": "P6₃mc CdS(10-10) on C2/c Y₂GeO₅(10-1)", "family": "junctions of semiconductors and insulators", "design": {"substrate": "Y2GeO5", "film": "CdS", "fit": 1}, "method": "One abrupt interface between two stoichiometric slabs in vacuum, at 0 K, with the film strained to the substrate. Indices are on the axes of each space group's standard setting. Each crystal was relaxed beforehand in r²SCAN+rVV10 in VASP. The learned potential PET-MAD ranked its faces and endings, and with D3 chose the arrangement, and but for magnetic metals and some other magnets set the film's thinning and inner displacements and each slab's far face, which DFT holds as they are. r²SCAN+rVV10 in our DFT code (PAW, 480 eV, dipole correction) relaxed up to 6 Å on each side of the interface, and the same atoms of each slab alone, for up to three pairs of endings. The values are those of the pair with the highest work of separation less the cost of its two cuts, which is the potential's less what the bare slabs gain in DFT. Band edges are those of the unstrained bulk crystals in HSE06, plus any spin–orbit shift from r²SCAN in VASP, lined up by the atoms' potentials in each slab's middle, and followed to the interface along any field there.", "check_against_measurements": {"summary": "The valence offsets were compared with published measurements on 103 pairs, whatever face was measured, and the conduction offsets on 40, many of them derived from measured gaps. They were 0.91 and 0.93 eV off (root mean square). Half of the valence offsets were within 0.38 eV, but 19 missed by over 1 eV, and the worst by 3.9 eV. Sorted afterwards, those with a face that is said to be made neutral by a partly filled plane, or with a warning of a field, did no better than predicting no change, and those with a gap of over 6 eV were about 1.2 eV off. The work and the dipole are unchecked. About a fifth of the library was added after this comparison: most of its magnets, ordered alloys and semimetals, every crystal of over 24 atoms, and those with Pr, Nd or a noble gas.", "properties": {"valence offset": {"bar": "missed, with a mean error in a change of 0.92 eV, against a bar of 0.35 and 1.76 for predicting no change", "least_change_taken_as_resolved": "0.95 eV"}, "conduction offset": {"bar": "missed, with a mean error in a change of 0.70 eV, against a bar of 0.35 and 1.42 for predicting no change", "least_change_taken_as_resolved": "0.95 eV"}}}, "known_limit": "Our DFT code often warns that a k-mesh, which is shifted off Γ, lacks the crystal's symmetry. For 107 bulk crystals with that warning, the HSE06 gaps were within 0.1 eV of VASP's. Its effect on the slabs is untested.", "warnings": ["Only those faces of Y₂GeO₅ that have small cells were tried, so it may have one of lower energy.", "Nothing tests how far the two crystals would react in time, or whether this interface could be grown. Other faces, endings or oxygen contents can give very different values."], "substrate": {"formula": "Y2GeO5", "space_group": "C2/c", "lattice_lengths_A": [14.874, 6.804, 10.409], "face": "(10-1)", "cells_in_the_ending": 1, "outer_planes_before_relaxing": "O₂, Y₂O₂ at 0.4 Å, Ge₂O₂ at 1.0 Å, Y₂O₂ at 1.9 Å", "on_the_relaxed_bare_face": "each element's outermost atom lies at a depth of 0.0 Å for O, 0.7 Å for Y and 0.9 Å for Ge", "hse06_gap_eV": 5.86, "r2scan_rvv10_gap_without_spin_orbit_coupling_eV": 4.73, "spin_orbit_coupling_included": true, "bare_ionisation_energy_eV": 8.14, "bare_electron_affinity_eV": 2.28}, "film": {"formula": "CdS", "space_group": "P6_3mc", "lattice_lengths_A": [4.149, 4.149, 6.761], "face": "(10-10)", "cells_in_the_ending": 1, "outer_planes_before_relaxing": "CdS, CdS at 1.2 Å", "on_the_relaxed_bare_face": "each element's outermost atom lies at a depth of 0.0 Å for S and 0.7 Å for Cd", "note": "The lattice lengths are the unstrained crystal's, and the bare levels the strained film's.", "hse06_gap_eV": 2.19, "r2scan_rvv10_gap_without_spin_orbit_coupling_eV": 1.59, "spin_orbit_coupling_included": true, "bare_ionisation_energy_eV": 6.7, "bare_electron_affinity_eV": 4.51}, "fit": "3 cells of CdS(10-10) on 1 of Y₂GeO₅(10-1), with [0001] along [010], in 87.6 Å² and 200 atoms; the film is strained by +3.5% and +0.6% in the plane and −2.5% along its normal", "values": {"valence_offset_eV": 1.67, "conduction_offset_eV": -2.0, "work_of_separation_J_per_m2": 0.72, "shortest_distance_across_A": 2.2, "interface_dipole_eV": 0.23, "alignment": "straddling (type I), with the lower conduction edge in CdS and the higher valence edge in CdS"}, "standard_errors": {}, "definitions": {"valence_offset_eV": "The film's valence edge less the substrate's.", "conduction_offset_eV": "The film's conduction edge less the substrate's.", "work_of_separation_J_per_m2": "The energy to part the interface into two relaxed slabs, with the film still strained.", "shortest_distance_across_A": "The shortest distance between an atom of the substrate and one of the film.", "interface_dipole_eV": "How far joining raises the film's levels against the substrate's, from where a common vacuum level puts them."}, "search": ["the learned potential PET-MAD, with D3's dispersion, relaxed 32 placings, and has a work of separation of 0.73 J/m² for this one", "Y₂GeO₅ ends, before relaxing and in one cell of its face, in O₂, Y₂O₂ at 0.4 Å, Ge₂O₂ at 1.0 Å, Y₂O₂ at 1.9 Å", "CdS ends, before relaxing and in one cell of its face, in CdS, CdS at 1.2 Å"], "other_endings": [], "bonding": "shortest distance across 2.20 Å (Cd–O, the film's atom first); contacts within 1.17 times their covalent radii and 0.7 Å of both atoms' shortest: Cd–O 3.4 per nm² at 2.20–2.35 Å, S–Y 5.7 per nm² at 2.92–3.34 Å, Cd–Y 1.1 per nm² at 3.48 Å", "structure": {"cell_A": [[6.804, 0.0, 0.0], [0.0, 12.879, 0.0], [0.0, 0.0, 53.76]], "symbols": "O O O O Y Y O O Ge Ge Y Y O O O O O O O O Y Y Ge Ge O O Y Y O O O O O O O O Y Y O O Ge Ge Y Y O O O O O O O O Y Y Ge Ge O O Y Y O O O O O O O O Y Y O O Ge Ge Y Y O O O O O O O O Y Y Ge Ge O O Y Y O O O O O O O O Y Y O O Ge Ge Y Y O O O O O O O O Y Y Ge Ge O O Y Y O O O O Cd S Cd S Cd S Cd S Cd S Cd S Cd S Cd S Cd S Cd S Cd S Cd S Cd S Cd S Cd S Cd S Cd S Cd S Cd S Cd S Cd S Cd S Cd S Cd S Cd S Cd S Cd S Cd S Cd S Cd S Cd S Cd S Cd S Cd S Cd S Cd S", "substrate_atoms": 128, "positions_from_the_learned_potential_A": [[1.63, 6.47, 7.07], [1.79, 0.03, 7.06], [0.5, 9.28, 6.89], [2.93, 2.85, 6.92], [1.6, 4.4, 7.66], [1.81, 10.84, 7.65], [3.9, 10.44, 7.95], [6.31, 4.01, 7.95], [0.85, 7.83, 7.79], [2.56, 1.39, 7.8], [5.95, 1.99, 8.76], [4.25, 8.42, 8.76], [1.99, 8.57, 8.97], [1.4, 2.13, 8.97], [3.96, 0.9, 8.77], [6.25, 7.34, 8.75], [6.32, 12.65, 9.35], [3.88, 6.21, 9.36], [1.36, 4.98, 9.85], [2.04, 11.42, 9.85], [4.31, 11.71, 9.72], [5.9, 5.28, 9.72], [2.77, 5.74, 10.62], [0.63, 12.18, 10.61], [6.06, 3.07, 10.59], [4.14, 9.51, 10.59], [1.75, 9.24, 11.12], [1.66, 2.79, 11.12], [3.41, 4.28, 11.34], [6.8, 10.72, 11.34], [2.37, 7.05, 11.66], [1.04, 0.61, 11.66], [4.43, 12.03, 12.02], [5.78, 5.59, 12.01], [3.41, 1.9, 12.36], [6.79, 8.34, 12.36], [5.05, 9.83, 12.57], [5.15, 3.39, 12.57], [0.67, 3.07, 13.05], [2.73, 9.5, 13.05], [4.05, 0.45, 13.1], [6.16, 6.89, 13.1], [2.51, 7.35, 13.87], [0.89, 0.91, 13.87], [5.44, 1.17, 13.93], [4.77, 7.61, 13.93], [0.49, 6.39, 14.34], [2.91, 12.83, 14.34], [2.91, 5.19, 14.44], [0.49, 11.63, 14.44], [4.77, 10.41, 14.84], [5.44, 3.97, 14.84], [0.89, 4.23, 14.91], [2.51, 10.67, 14.91], [6.16, 11.14, 15.68], [4.05, 4.7, 15.68], [2.73, 8.52, 15.72], [0.67, 2.08, 15.72], [5.15, 1.76, 16.21], [5.05, 8.2, 16.21], [6.79, 9.68, 16.42], [3.41, 3.24, 16.42], [5.75, 12.45, 16.73], [4.46, 6.01, 16.73], [1.05, 4.54, 17.15], [2.35, 10.98, 17.15], [0.01, 7.31, 17.46], [3.39, 0.87, 17.46], [1.65, 2.36, 17.67], [1.75, 8.8, 17.67], [4.07, 8.48, 18.16], [6.13, 2.04, 18.16], [0.65, 5.86, 18.2], [2.75, 12.3, 18.2], [5.91, 12.76, 18.98], [4.29, 6.32, 18.98], [2.03, 6.58, 19.04], [1.37, 0.14, 19.04], [3.89, 11.8, 19.44], [6.31, 5.36, 19.44], [6.31, 10.6, 19.55], [3.89, 4.16, 19.55], [1.37, 2.94, 19.95], [2.03, 9.38, 19.95], [4.29, 9.64, 20.01], [5.91, 3.2, 20.01], [2.75, 3.67, 20.78], [0.65, 10.11, 20.78], [6.13, 1.05, 20.83], [4.07, 7.49, 20.83], [1.75, 7.17, 21.31], [1.65, 0.73, 21.31], [3.42, 2.2, 21.47], [0.01, 8.65, 21.5], [2.38, 4.96, 21.87], [1.05, 11.45, 21.77], [4.48, 9.98, 22.25], [5.78, 3.5, 22.25], [3.31, 12.69, 22.74], [6.8, 6.28, 22.47], [5.06, 7.78, 22.77], [5.17, 1.31, 22.77], [0.71, 1.08, 23.24], [2.64, 7.43, 23.35], [4.06, 11.23, 23.38], [6.26, 4.82, 23.26], [2.61, 5.27, 24.15], [1.01, 11.73, 24.0], [5.45, 12.05, 24.11], [4.86, 5.6, 24.04], [0.55, 4.37, 24.55], [2.93, 10.62, 24.56], [2.98, 3.09, 24.68], [0.39, 9.67, 24.52], [4.71, 8.32, 25.01], [5.58, 1.96, 24.97], [1.01, 2.06, 25.14], [2.34, 8.49, 25.22], [6.05, 9.22, 25.76], [4.26, 2.74, 25.84], [3.03, 6.44, 26.03], [0.7, 12.86, 25.78], [5.48, 12.68, 26.34], [5.29, 6.24, 26.18], [0.14, 7.81, 26.33], [3.71, 1.27, 26.65], [5.28, 10.47, 26.71], [4.7, 4.17, 26.66], [6.42, 9.94, 46.21], [4.09, 9.94, 46.87], [3.43, 7.79, 45.74], [0.81, 7.8, 45.67], [6.8, 12.09, 43.24], [4.25, 12.09, 43.28], [3.44, 9.94, 42.16], [0.88, 9.94, 42.2], [0.04, 9.94, 39.81], [4.28, 9.95, 39.77], [3.44, 7.79, 38.66], [0.88, 7.8, 38.7], [0.04, 12.08, 36.3], [4.28, 12.09, 36.26], [3.44, 9.94, 35.15], [0.88, 9.94, 35.19], [0.04, 9.94, 32.8], [4.28, 9.95, 32.76], [3.47, 7.76, 31.53], [0.9, 7.8, 31.62], [0.32, 12.03, 29.3], [4.43, 12.22, 29.31], [3.75, 9.96, 28.44], [1.26, 10.02, 28.11], [6.42, 1.36, 46.21], [4.09, 1.35, 46.87], [3.43, 12.09, 45.74], [0.81, 12.09, 45.67], [6.8, 3.5, 43.24], [4.25, 3.5, 43.28], [3.44, 1.35, 42.16], [0.88, 1.36, 42.2], [0.04, 1.35, 39.81], [4.28, 1.36, 39.77], [3.44, 12.09, 38.66], [0.88, 12.09, 38.7], [0.04, 3.5, 36.3], [4.28, 3.51, 36.26], [3.44, 1.35, 35.15], [0.88, 1.36, 35.19], [0.04, 1.35, 32.8], [4.28, 1.36, 32.76], [3.49, 12.09, 31.71], [0.94, 12.1, 31.73], [6.38, 3.52, 29.48], [3.86, 3.56, 29.48], [2.91, 1.37, 28.71], [0.44, 1.51, 28.21], [6.42, 5.65, 46.21], [4.09, 5.65, 46.87], [3.43, 3.5, 45.74], [0.81, 3.5, 45.67], [6.8, 7.79, 43.24], [4.25, 7.79, 43.28], [3.44, 5.65, 42.16], [0.88, 5.65, 42.2], [0.04, 5.64, 39.81], [4.28, 5.65, 39.77], [3.44, 3.5, 38.66], [0.88, 3.5, 38.7], [0.04, 7.79, 36.3], [4.28, 7.8, 36.26], [3.44, 5.65, 35.15], [0.88, 5.65, 35.19], [0.04, 5.64, 32.8], [4.28, 5.65, 32.76], [3.27, 3.52, 31.89], [0.74, 3.49, 31.75], [0.26, 7.87, 29.1], [4.37, 7.61, 29.07], [2.87, 5.44, 28.07], [0.42, 5.48, 28.21]], "relaxed_positions_A": [[1.63, 6.47, 7.07], [1.79, 0.03, 7.06], [0.5, 9.28, 6.89], [2.93, 2.85, 6.92], [1.6, 4.4, 7.66], [1.81, 10.84, 7.65], [3.9, 10.44, 7.95], [6.31, 4.01, 7.95], [0.85, 7.83, 7.79], [2.56, 1.39, 7.8], [5.95, 1.99, 8.76], [4.25, 8.42, 8.76], [1.99, 8.57, 8.97], [1.4, 2.13, 8.97], [3.96, 0.9, 8.77], [6.25, 7.34, 8.75], [6.32, 12.65, 9.35], [3.88, 6.21, 9.36], [1.36, 4.98, 9.85], [2.04, 11.42, 9.85], [4.31, 11.71, 9.72], [5.9, 5.28, 9.72], [2.77, 5.74, 10.62], [0.63, 12.18, 10.61], [6.06, 3.07, 10.59], [4.14, 9.51, 10.59], [1.75, 9.24, 11.12], [1.66, 2.79, 11.12], [3.41, 4.28, 11.34], [6.8, 10.72, 11.34], [2.37, 7.05, 11.66], [1.04, 0.61, 11.66], [4.43, 12.03, 12.02], [5.78, 5.59, 12.01], [3.41, 1.9, 12.36], [6.79, 8.34, 12.36], [5.05, 9.83, 12.57], [5.15, 3.39, 12.57], [0.67, 3.07, 13.05], [2.73, 9.5, 13.05], [4.05, 0.45, 13.1], [6.16, 6.89, 13.1], [2.51, 7.35, 13.87], [0.89, 0.91, 13.87], [5.44, 1.17, 13.93], [4.77, 7.61, 13.93], [0.49, 6.39, 14.34], [2.91, 12.83, 14.34], [2.91, 5.19, 14.44], [0.49, 11.63, 14.44], [4.77, 10.41, 14.84], [5.44, 3.97, 14.84], [0.89, 4.23, 14.91], [2.51, 10.67, 14.91], [6.16, 11.14, 15.68], [4.05, 4.7, 15.68], [2.73, 8.52, 15.72], [0.67, 2.08, 15.72], [5.15, 1.76, 16.21], [5.05, 8.2, 16.21], [6.79, 9.68, 16.42], [3.41, 3.24, 16.42], [5.75, 12.45, 16.73], [4.46, 6.01, 16.73], [1.05, 4.54, 17.15], [2.35, 10.98, 17.15], [0.01, 7.31, 17.46], [3.39, 0.87, 17.46], [1.65, 2.36, 17.67], [1.75, 8.8, 17.67], [4.07, 8.48, 18.16], [6.13, 2.04, 18.16], [0.65, 5.86, 18.2], [2.75, 12.3, 18.2], [5.91, 12.76, 18.98], [4.29, 6.32, 18.98], [2.03, 6.58, 19.04], [1.37, 0.14, 19.04], [3.89, 11.8, 19.44], [6.31, 5.36, 19.44], [6.31, 10.6, 19.55], [3.89, 4.16, 19.55], [1.37, 2.94, 19.95], [2.03, 9.38, 19.95], [4.29, 9.64, 20.01], [5.91, 3.2, 20.01], [2.75, 3.67, 20.78], [0.65, 10.11, 20.78], [6.13, 1.05, 20.83], [4.07, 7.49, 20.83], [1.75, 7.17, 21.31], [1.65, 0.73, 21.31], [3.41, 2.2, 21.49], [0.01, 8.65, 21.51], [2.39, 4.97, 21.87], [1.05, 11.45, 21.77], [4.47, 9.98, 22.25], [5.79, 3.5, 22.25], [3.31, 12.7, 22.73], [6.8, 6.28, 22.47], [5.06, 7.78, 22.76], [5.16, 1.31, 22.77], [0.71, 1.08, 23.24], [2.64, 7.43, 23.35], [4.05, 11.23, 23.38], [6.26, 4.82, 23.25], [2.61, 5.27, 24.14], [1.01, 11.73, 24.0], [5.45, 12.05, 24.11], [4.86, 5.6, 24.03], [0.55, 4.37, 24.55], [2.92, 10.62, 24.56], [2.99, 3.1, 24.69], [0.38, 9.68, 24.51], [4.7, 8.32, 25.01], [5.58, 1.96, 24.97], [1.01, 2.07, 25.13], [2.33, 8.49, 25.21], [6.04, 9.22, 25.76], [4.27, 2.75, 25.84], [3.03, 6.44, 26.03], [0.7, 12.86, 25.77], [5.47, 12.69, 26.32], [5.29, 6.24, 26.17], [0.14, 7.81, 26.33], [3.72, 1.28, 26.66], [5.28, 10.48, 26.71], [4.7, 4.18, 26.67], [6.41, 9.94, 46.23], [4.08, 9.94, 46.9], [3.42, 7.8, 45.77], [0.8, 7.8, 45.7], [6.79, 12.09, 43.26], [4.24, 12.09, 43.3], [3.43, 9.94, 42.19], [0.87, 9.94, 42.23], [0.03, 9.94, 39.83], [4.27, 9.95, 39.79], [3.43, 7.79, 38.68], [0.87, 7.8, 38.72], [0.03, 12.08, 36.33], [4.27, 12.1, 36.29], [3.43, 9.94, 35.18], [0.87, 9.94, 35.22], [0.03, 9.94, 32.82], [4.27, 9.95, 32.78], [3.46, 7.77, 31.54], [0.89, 7.8, 31.65], [0.3, 12.04, 29.32], [4.44, 12.22, 29.34], [3.76, 9.97, 28.43], [1.27, 10.02, 28.14], [6.41, 1.36, 46.23], [4.08, 1.36, 46.9], [3.42, 12.09, 45.77], [0.8, 12.09, 45.7], [6.79, 3.5, 43.26], [4.24, 3.5, 43.3], [3.43, 1.36, 42.19], [0.87, 1.36, 42.23], [0.03, 1.35, 39.83], [4.27, 1.36, 39.79], [3.43, 12.09, 38.68], [0.87, 12.09, 38.72], [0.03, 3.5, 36.33], [4.27, 3.51, 36.29], [3.43, 1.36, 35.18], [0.87, 1.36, 35.22], [0.03, 1.35, 32.82], [4.27, 1.36, 32.78], [3.48, 12.09, 31.73], [0.93, 12.1, 31.76], [6.39, 3.52, 29.48], [3.86, 3.56, 29.5], [2.92, 1.37, 28.71], [0.45, 1.51, 28.22], [6.41, 5.65, 46.23], [4.08, 5.65, 46.9], [3.42, 3.5, 45.77], [0.8, 3.51, 45.7], [6.79, 7.8, 43.26], [4.24, 7.8, 43.3], [3.43, 5.65, 42.19], [0.87, 5.65, 42.23], [0.03, 5.64, 39.83], [4.27, 5.66, 39.79], [3.43, 3.5, 38.68], [0.87, 3.51, 38.72], [0.03, 7.79, 36.33], [4.27, 7.8, 36.29], [3.43, 5.65, 35.18], [0.87, 5.65, 35.22], [0.03, 5.64, 32.82], [4.27, 5.66, 32.78], [3.26, 3.52, 31.9], [0.74, 3.49, 31.77], [0.25, 7.87, 29.11], [4.37, 7.62, 29.07], [2.88, 5.45, 28.07], [0.42, 5.49, 28.22]], "largest_force_eV_per_A": 0.053}, "run_times": ["structure search with the learned potential PET-MAD and D3 (200 atoms): 596 s on 16 vCPUs (AMD EPYC).", "r²SCAN+rVV10 potentials and edges of a bulk crystal in our DFT code, 2 runs (4 to 32 atoms): 5 to 24 s each on 16 vCPUs (Intel Xeon).", "HSE06 band edges of a bulk crystal in our DFT code (32 atoms): 8 s on 60 vCPUs (AMD EPYC).", "HSE06 band edges of a bulk crystal in our DFT code (4 atoms): 23 s on 16 vCPUs (Intel Xeon).", "r²SCAN+rVV10 relaxation of a slab in our DFT code, 3 runs (72 to 200 atoms): 106 to 599 s each on 16 vCPUs (AMD EPYC, Intel Xeon).", "r²SCAN+rVV10 single point of a slab in our DFT code, 3 runs (72 to 200 atoms): 50 to 253 s each on 16 vCPUs (AMD EPYC)."]}